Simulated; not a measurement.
{"series": "Thermal ALD from Rh(C2H4)2Cp and N2H4", "what_changes": "the film or its face", "about": "These values are gathered from the members' own records, and the series may have further members that aren't given here. A pair of members is compared in the methods that have both. The methods disagree on it if two put it in opposite orders, each by more than any stated margin, and it's otherwise too close to tell if one is within that margin. Signs are counted likewise. A percentage is null where the mean size is within the margin. Agreement between methods doesn't show that they're right.", "quantities": [{"quantity": "the lowest temperature at which the film grows, limited or not, in K", "methods_and_checks": ["Our own mean-field simulations of thermal ALD on one face of the film, every 25 °C from 50 to 650 °C, with rate constants from plane-wave DFT: rev-vdW-DF2's structures and vibrations, and each functional's single points. Doses are 10 Pa of the precursor for 2 s and 100 Pa of each co-reactant for 10 s. optB88-vdW is close kin to rev-vdW-DF2, and RPBE has no dispersion, which can give a molecule a false barrier to landing. The model has only the film's own surface and buries free carbon only where a quantity says so, so it can miss the decomposition that ends a real window. It assumes that by-products never return, so that an uphill cycle can run, that a dose of Si or B limits itself, and that just one layer of a compound film can react in a cycle, and mixes freely. It also assumes that H and a co-reactant's own species don't crowd the precursor's, though in DFT's layers they do. Many windows rest on that, so a note gives rev-vdW-DF2's value with shared crowding where it differs. Each cycle has its own list of steps, whose choice can change a carbon-bearing precursor's growth hundreds of times, and decide whether there is any. A full layer can jam, since a step's products need their whole size in it, which can give a false lack of growth. Growth can be very sensitive to those sizes: making one residue 7% smaller cut one cycle's a hundredfold, and giving fragments that differ only in H their own sizes, in place of one, moved some onsets by over 200 K, in several functionals alike. Growth counts as the film's where it's near its composition, the precursor doesn't go on depositing with its residues, and no one foreign solid stays favoured, with over one atom a nm² of its foreign elements on the face, through all the doses (in unlimited growth, the precursor's) of the last cycle, or of most of the last ones where they swing. One usually is after some dose, so a real film may be impure. Growth doesn't count as self-limited where a longer dose of the precursor, or of a co-reactant with Al or Zn, was found to raise the deposit steeply, to several layers. All four functionals put every checked deposition from a halide, a carbonyl or RuO4 too far uphill, by about half of its enthalpy's mean size, so a lack of growth, or etching, may be false even where they agree. This model missed our pass mark against published processes (70% of each outcome right, and temperatures within 50 K, better than guessing their median and 75% in order). So did an earlier version, whose cases guided its changes. It ran at its own doses, on flat faces, and is fitted to no case, but wasn't built blind to any. Growth counted, self-limited or not, at any temperature that the paper tried, unless one foreign solid stayed favoured. The figures are rev-vdW-DF2's. Its new cases are too few for a pass. Of 6 processes that grew the metal, it grew it in 3, but all of those are just old cases with one more dose. In 6 that grew an oxide or a nitride, it grew no metal, but nothing else either. For 7 precursors, its temperatures of decomposition were a mean 219 K from the published ones (42% of the absolute temperature; +162 K with its sign), or 120 K (23%; +40 K) if their carbon can become graphite, against 85 K for guessing their median. Many of the published ones are only upper bounds, and one is disputed. On the old cases, which are no test of the changes, it grew the metal in 19 of the 24 that did (RPBE in 4, and rev-vdW-DF2 in 2 if every adsorbate crowds every other), and wrongly in 3 of the 11 that didn't. It was off by 78 K (16%; +58 K) in 18 lowest reported temperatures of growth, against 47 K for guessing, and by 267 K (50%; +255 K) in 8 of decomposition, or 126 K (24%; +37 K) with graphite, against 86 K. Temperatures outside 50 to 650 °C count as those ends, and without graphite 9 of the 15 precursors didn't decompose below 650 °C. Most of the processes that grew the metal burn the ligands of Ru, Rh or Ir, and none confirms the model's growth from a chloride, or of a silicide or an aluminide. The model also missed our pass mark on published processes for Co, Cu, Ni, Pt, W and four nitrides, with no silicide or aluminide among them. They were listed beforehand, but the model was then changed after runs on closely related cycles, and a few weren't calculated. In rev-vdW-DF2 it grew the metal in 13 of 15 that did (7 if every adsorbate crowds every other, and 4 in RPBE), though two of those were only a Cu precursor's own decomposition. The count stayed at 13 until more of nitrogen's steps were added, which made it 14, but that came after these results had been seen, so the gain is no test. It grew the metal in just 2 of 12 more that had been set aside as poorer tests. It grew a conducting nitride in 2 of 10 that did, and only from 450 °C. Of 28 that gave an oxide, another nitride or nothing, it wrongly grew the conductor in 11 (4 with that crowding), and nothing in 14. With O₂ or O₃ as the only co-reactant, all 12 processes of Co, Cu, Ni and W really gave oxides, but it gave the metal in 7. It was off by a mean 122 K (23% of the absolute temperature; +89 K with its sign) in 11 lowest reported temperatures of growth, most of all on the nitrides, against 79 K for guessing their median. In 11 temperatures of decomposition, many only bounds and none on Cu or Ni, it was off by 264 K (51%; +264 K), or 135 K (26%; +84 K) with graphite, against 66 K. Those figures count as 650 °C the 2 that didn't grow below that, and the 7 that didn't decompose (1 with graphite)."], "members": [{"member": "Rh(100)", "note": "With shared crowding, 773 K. The cycles already deposit from 673 K in rev-vdW-DF2 (solid C), 673 K in r²SCAN+rVV10 (solid C), 673 K in optB88-vdW (solid C) and 723 K in RPBE (solid C), and only the favouring of that solid keeps this from counting. How much of it would form wasn't calculated. As the precursor lands, a ligand already lets go of much of its hold on the metal, so its binding includes that, and its first barriers aren't those of the whole molecule. Whether a search finds such a form is partly chance, and can make similar precursors' binding differ by over 2 eV. The precursor's carbon has no sink in the model's main runs, so any that stays shuts the face, and limits the growth by assumption. A lack of deposition by the precursor alone, or a window's upper end, is therefore no sign that it's stable. In the other limit, if its carbon can also become graphite with no barrier, which may be too easy, the precursor alone first goes on depositing at 225 °C in rev-vdW-DF2. Only bare C atoms and chains become graphite, so any other fragments can jam the face, and delay that by over 100 K.", "rev-vdW-DF2": 698.0, "r²SCAN+rVV10": 748.0, "optB88-vdW": 723.0, "RPBE": 748.0}, {"member": "Rh(111)", "note": "None up to 923 K in RPBE. With shared crowding, 773 K. The cycles already deposit from 623 K in optB88-vdW (solid C), and only the favouring of that solid keeps this from counting. How much of it would form wasn't calculated. At 375 °C rev-vdW-DF2 favours solid C after Rh(C2H4)2Cp, by 0.81 eV an atom. The model keeps such atoms on top, for another dose to remove, so a real film may be less pure, or that solid. The precursor's carbon has no sink in the model's main runs, so any that stays shuts the face, and limits the growth by assumption. A lack of deposition by the precursor alone, or a window's upper end, is therefore no sign that it's stable. In the other limit, if its carbon can also become graphite with no barrier, which may be too easy, the precursor alone first goes on depositing at 350 °C in rev-vdW-DF2. Only bare C atoms and chains become graphite, so any other fragments can jam the face, and delay that by over 100 K. At 350 °C in optB88-vdW the cycles don't settle, but swing, and their mean is given. Such swings need the model's uniform layer, and may not be real.", "rev-vdW-DF2": 623.0, "r²SCAN+rVV10": 648.0, "optB88-vdW": 648.0}, {"member": "Rh(211)", "note": "With shared crowding, 673 K. The cycles already deposit from 523 K in rev-vdW-DF2 (solid C), 573 K in r²SCAN+rVV10 (solid C) and 523 K in optB88-vdW (solid C), and only the favouring of that solid keeps this from counting. How much of it would form wasn't calculated. At 375 °C rev-vdW-DF2 favours solid C after Rh(C2H4)2Cp, by 0.98 eV an atom. The model keeps such atoms on top, for another dose to remove, so a real film may be less pure, or that solid. In the model all sites are alike, and each fragment and top has the best place that was found, so on this face every site can act as the step's edge, and the terraces have no paths of their own. As the precursor lands, a ligand already lets go of much of its hold on the metal, so its binding includes that, and its first barriers aren't those of the whole molecule. Whether a search finds such a form is partly chance, and can make similar precursors' binding differ by over 2 eV. The precursor's carbon has no sink in the model's main runs, so any that stays shuts the face, and limits the growth by assumption. A lack of deposition by the precursor alone, or a window's upper end, is therefore no sign that it's stable. In the other limit, if its carbon can also become graphite with no barrier, which may be too easy, the precursor alone first goes on depositing at 325 °C in rev-vdW-DF2. Only bare C atoms and chains become graphite, so any other fragments can jam the face, and delay that by over 100 K.", "rev-vdW-DF2": 623.0, "r²SCAN+rVV10": 598.0, "optB88-vdW": 598.0, "RPBE": 523.0}], "agreement": {"margin": 25.0, "all methods but RPBE": {"on_each_member's_sign": {"agree": 3, "disagree": 0}, "on_each_pair's_order": {"agree": 2, "disagree": 0, "too_close_to_tell": 1}}, "all methods": {"on_each_member's_sign": {"agree": 3, "disagree": 0}, "on_each_pair's_order": {"agree": 2, "disagree": 0, "too_close_to_tell": 1}}, "r²SCAN+rVV10 against rev-vdW-DF2": {"on_each_member's_sign": {"agree": 3, "disagree": 0}, "on_each_pair's_order": {"agree": 2, "disagree": 0, "too_close_to_tell": 1}, "mean_difference": 16.7, "mean_absolute_difference_as_percent_of_the_mean_size": 5.1, "mean_absolute_difference_in_changes_between_members_as_percent_of_their_mean_size": 100.0}, "optB88-vdW against rev-vdW-DF2": {"on_each_member's_sign": {"agree": 3, "disagree": 0}, "on_each_pair's_order": {"agree": 2, "disagree": 0, "too_close_to_tell": 1}, "mean_difference": 8.33, "mean_absolute_difference_as_percent_of_the_mean_size": 3.9, "mean_absolute_difference_in_changes_between_members_as_percent_of_their_mean_size": 66.7}, "RPBE against rev-vdW-DF2": {"on_each_member's_sign": {"agree": 2, "disagree": 0}, "on_each_pair's_order": {"agree": 1, "disagree": 0}, "mean_difference": -25.0, "mean_absolute_difference_as_percent_of_the_mean_size": 11.4, "mean_absolute_difference_in_changes_between_members_as_percent_of_their_mean_size": 200.0}}}, {"quantity": "the lowest temperature at which one dose of the precursor by itself leaves a C atom a nm² in broken ligands, in K", "methods_and_checks": ["Our own mean-field simulations of thermal ALD on one face of the film, every 25 °C from 50 to 650 °C, with rate constants from plane-wave DFT: rev-vdW-DF2's structures and vibrations, and each functional's single points. Doses are 10 Pa of the precursor for 2 s and 100 Pa of each co-reactant for 10 s. optB88-vdW is close kin to rev-vdW-DF2, and RPBE has no dispersion, which can give a molecule a false barrier to landing. The model has only the film's own surface and buries free carbon only where a quantity says so, so it can miss the decomposition that ends a real window. It assumes that by-products never return, so that an uphill cycle can run, that a dose of Si or B limits itself, and that just one layer of a compound film can react in a cycle, and mixes freely. It also assumes that H and a co-reactant's own species don't crowd the precursor's, though in DFT's layers they do. Many windows rest on that, so a note gives rev-vdW-DF2's value with shared crowding where it differs. Each cycle has its own list of steps, whose choice can change a carbon-bearing precursor's growth hundreds of times, and decide whether there is any. A full layer can jam, since a step's products need their whole size in it, which can give a false lack of growth. Growth can be very sensitive to those sizes: making one residue 7% smaller cut one cycle's a hundredfold, and giving fragments that differ only in H their own sizes, in place of one, moved some onsets by over 200 K, in several functionals alike. Growth counts as the film's where it's near its composition, the precursor doesn't go on depositing with its residues, and no one foreign solid stays favoured, with over one atom a nm² of its foreign elements on the face, through all the doses (in unlimited growth, the precursor's) of the last cycle, or of most of the last ones where they swing. One usually is after some dose, so a real film may be impure. Growth doesn't count as self-limited where a longer dose of the precursor, or of a co-reactant with Al or Zn, was found to raise the deposit steeply, to several layers. All four functionals put every checked deposition from a halide, a carbonyl or RuO4 too far uphill, by about half of its enthalpy's mean size, so a lack of growth, or etching, may be false even where they agree. This model missed our pass mark against published processes (70% of each outcome right, and temperatures within 50 K, better than guessing their median and 75% in order). So did an earlier version, whose cases guided its changes. It ran at its own doses, on flat faces, and is fitted to no case, but wasn't built blind to any. Growth counted, self-limited or not, at any temperature that the paper tried, unless one foreign solid stayed favoured. The figures are rev-vdW-DF2's. Its new cases are too few for a pass. Of 6 processes that grew the metal, it grew it in 3, but all of those are just old cases with one more dose. In 6 that grew an oxide or a nitride, it grew no metal, but nothing else either. For 7 precursors, its temperatures of decomposition were a mean 219 K from the published ones (42% of the absolute temperature; +162 K with its sign), or 120 K (23%; +40 K) if their carbon can become graphite, against 85 K for guessing their median. Many of the published ones are only upper bounds, and one is disputed. On the old cases, which are no test of the changes, it grew the metal in 19 of the 24 that did (RPBE in 4, and rev-vdW-DF2 in 2 if every adsorbate crowds every other), and wrongly in 3 of the 11 that didn't. It was off by 78 K (16%; +58 K) in 18 lowest reported temperatures of growth, against 47 K for guessing, and by 267 K (50%; +255 K) in 8 of decomposition, or 126 K (24%; +37 K) with graphite, against 86 K. Temperatures outside 50 to 650 °C count as those ends, and without graphite 9 of the 15 precursors didn't decompose below 650 °C. Most of the processes that grew the metal burn the ligands of Ru, Rh or Ir, and none confirms the model's growth from a chloride, or of a silicide or an aluminide. The model also missed our pass mark on published processes for Co, Cu, Ni, Pt, W and four nitrides, with no silicide or aluminide among them. They were listed beforehand, but the model was then changed after runs on closely related cycles, and a few weren't calculated. In rev-vdW-DF2 it grew the metal in 13 of 15 that did (7 if every adsorbate crowds every other, and 4 in RPBE), though two of those were only a Cu precursor's own decomposition. The count stayed at 13 until more of nitrogen's steps were added, which made it 14, but that came after these results had been seen, so the gain is no test. It grew the metal in just 2 of 12 more that had been set aside as poorer tests. It grew a conducting nitride in 2 of 10 that did, and only from 450 °C. Of 28 that gave an oxide, another nitride or nothing, it wrongly grew the conductor in 11 (4 with that crowding), and nothing in 14. With O₂ or O₃ as the only co-reactant, all 12 processes of Co, Cu, Ni and W really gave oxides, but it gave the metal in 7. It was off by a mean 122 K (23% of the absolute temperature; +89 K with its sign) in 11 lowest reported temperatures of growth, most of all on the nitrides, against 79 K for guessing their median. In 11 temperatures of decomposition, many only bounds and none on Cu or Ni, it was off by 264 K (51%; +264 K), or 135 K (26%; +84 K) with graphite, against 66 K. Those figures count as 650 °C the 2 that didn't grow below that, and the 7 that didn't decompose (1 with graphite)."], "members": [{"member": "Rh(100)", "note": "Perhaps lower in rev-vdW-DF2, r²SCAN+rVV10 and optB88-vdW. As the precursor lands, a ligand already lets go of much of its hold on the metal, so its binding includes that, and its first barriers aren't those of the whole molecule. Whether a search finds such a form is partly chance, and can make similar precursors' binding differ by over 2 eV. The precursor's carbon has no sink in the model's main runs, so any that stays shuts the face, and limits the growth by assumption. A lack of deposition by the precursor alone, or a window's upper end, is therefore no sign that it's stable. In the other limit, if its carbon can also become graphite with no barrier, which may be too easy, the precursor alone first goes on depositing at 225 °C in rev-vdW-DF2. Only bare C atoms and chains become graphite, so any other fragments can jam the face, and delay that by over 100 K.", "rev-vdW-DF2": 323.0, "r²SCAN+rVV10": 323.0, "optB88-vdW": 323.0, "RPBE": 373.0}, {"member": "Rh(111)", "note": "None up to 923 K in RPBE. Perhaps lower in rev-vdW-DF2, r²SCAN+rVV10 and optB88-vdW. The precursor's carbon has no sink in the model's main runs, so any that stays shuts the face, and limits the growth by assumption. A lack of deposition by the precursor alone, or a window's upper end, is therefore no sign that it's stable. In the other limit, if its carbon can also become graphite with no barrier, which may be too easy, the precursor alone first goes on depositing at 350 °C in rev-vdW-DF2. Only bare C atoms and chains become graphite, so any other fragments can jam the face, and delay that by over 100 K.", "rev-vdW-DF2": 323.0, "r²SCAN+rVV10": 323.0, "optB88-vdW": 323.0}, {"member": "Rh(211)", "note": "Perhaps lower in rev-vdW-DF2, r²SCAN+rVV10, optB88-vdW and RPBE. In the model all sites are alike, and each fragment and top has the best place that was found, so on this face every site can act as the step's edge, and the terraces have no paths of their own. As the precursor lands, a ligand already lets go of much of its hold on the metal, so its binding includes that, and its first barriers aren't those of the whole molecule. Whether a search finds such a form is partly chance, and can make similar precursors' binding differ by over 2 eV. The precursor's carbon has no sink in the model's main runs, so any that stays shuts the face, and limits the growth by assumption. A lack of deposition by the precursor alone, or a window's upper end, is therefore no sign that it's stable. In the other limit, if its carbon can also become graphite with no barrier, which may be too easy, the precursor alone first goes on depositing at 325 °C in rev-vdW-DF2. Only bare C atoms and chains become graphite, so any other fragments can jam the face, and delay that by over 100 K.", "rev-vdW-DF2": 323.0, "r²SCAN+rVV10": 323.0, "optB88-vdW": 323.0, "RPBE": 323.0}], "agreement": {"margin": 25.0, "all methods but RPBE": {"on_each_member's_sign": {"agree": 3, "disagree": 0}, "on_each_pair's_order": {"agree": 0, "disagree": 0, "too_close_to_tell": 3}}, "all methods": {"on_each_member's_sign": {"agree": 3, "disagree": 0}, "on_each_pair's_order": {"agree": 0, "disagree": 0, "too_close_to_tell": 3}}, "r²SCAN+rVV10 against rev-vdW-DF2": {"on_each_member's_sign": {"agree": 3, "disagree": 0}, "on_each_pair's_order": {"agree": 0, "disagree": 0, "too_close_to_tell": 3}, "mean_difference": 0.0, "mean_absolute_difference_as_percent_of_the_mean_size": 0.0, "mean_absolute_difference_in_changes_between_members_as_percent_of_their_mean_size": null}, "optB88-vdW against rev-vdW-DF2": {"on_each_member's_sign": {"agree": 3, "disagree": 0}, "on_each_pair's_order": {"agree": 0, "disagree": 0, "too_close_to_tell": 3}, "mean_difference": 0.0, "mean_absolute_difference_as_percent_of_the_mean_size": 0.0, "mean_absolute_difference_in_changes_between_members_as_percent_of_their_mean_size": null}, "RPBE against rev-vdW-DF2": {"on_each_member's_sign": {"agree": 2, "disagree": 0}, "on_each_pair's_order": {"agree": 0, "disagree": 0, "too_close_to_tell": 1}, "mean_difference": 25.0, "mean_absolute_difference_as_percent_of_the_mean_size": 7.7, "mean_absolute_difference_in_changes_between_members_as_percent_of_their_mean_size": null}}}, {"quantity": "the lowest temperature at which the precursor by itself goes on depositing if its carbon can also become graphite with no barrier, in K", "methods_and_checks": ["Our own mean-field simulations of thermal ALD on one face of the film, every 25 °C from 50 to 650 °C, with rate constants from plane-wave DFT: rev-vdW-DF2's structures and vibrations, and each functional's single points. Doses are 10 Pa of the precursor for 2 s and 100 Pa of each co-reactant for 10 s. optB88-vdW is close kin to rev-vdW-DF2, and RPBE has no dispersion, which can give a molecule a false barrier to landing. The model has only the film's own surface and buries free carbon only where a quantity says so, so it can miss the decomposition that ends a real window. It assumes that by-products never return, so that an uphill cycle can run, that a dose of Si or B limits itself, and that just one layer of a compound film can react in a cycle, and mixes freely. It also assumes that H and a co-reactant's own species don't crowd the precursor's, though in DFT's layers they do. Many windows rest on that, so a note gives rev-vdW-DF2's value with shared crowding where it differs. Each cycle has its own list of steps, whose choice can change a carbon-bearing precursor's growth hundreds of times, and decide whether there is any. A full layer can jam, since a step's products need their whole size in it, which can give a false lack of growth. Growth can be very sensitive to those sizes: making one residue 7% smaller cut one cycle's a hundredfold, and giving fragments that differ only in H their own sizes, in place of one, moved some onsets by over 200 K, in several functionals alike. Growth counts as the film's where it's near its composition, the precursor doesn't go on depositing with its residues, and no one foreign solid stays favoured, with over one atom a nm² of its foreign elements on the face, through all the doses (in unlimited growth, the precursor's) of the last cycle, or of most of the last ones where they swing. One usually is after some dose, so a real film may be impure. Growth doesn't count as self-limited where a longer dose of the precursor, or of a co-reactant with Al or Zn, was found to raise the deposit steeply, to several layers. All four functionals put every checked deposition from a halide, a carbonyl or RuO4 too far uphill, by about half of its enthalpy's mean size, so a lack of growth, or etching, may be false even where they agree. This model missed our pass mark against published processes (70% of each outcome right, and temperatures within 50 K, better than guessing their median and 75% in order). So did an earlier version, whose cases guided its changes. It ran at its own doses, on flat faces, and is fitted to no case, but wasn't built blind to any. Growth counted, self-limited or not, at any temperature that the paper tried, unless one foreign solid stayed favoured. The figures are rev-vdW-DF2's. Its new cases are too few for a pass. Of 6 processes that grew the metal, it grew it in 3, but all of those are just old cases with one more dose. In 6 that grew an oxide or a nitride, it grew no metal, but nothing else either. For 7 precursors, its temperatures of decomposition were a mean 219 K from the published ones (42% of the absolute temperature; +162 K with its sign), or 120 K (23%; +40 K) if their carbon can become graphite, against 85 K for guessing their median. Many of the published ones are only upper bounds, and one is disputed. On the old cases, which are no test of the changes, it grew the metal in 19 of the 24 that did (RPBE in 4, and rev-vdW-DF2 in 2 if every adsorbate crowds every other), and wrongly in 3 of the 11 that didn't. It was off by 78 K (16%; +58 K) in 18 lowest reported temperatures of growth, against 47 K for guessing, and by 267 K (50%; +255 K) in 8 of decomposition, or 126 K (24%; +37 K) with graphite, against 86 K. Temperatures outside 50 to 650 °C count as those ends, and without graphite 9 of the 15 precursors didn't decompose below 650 °C. Most of the processes that grew the metal burn the ligands of Ru, Rh or Ir, and none confirms the model's growth from a chloride, or of a silicide or an aluminide. The model also missed our pass mark on published processes for Co, Cu, Ni, Pt, W and four nitrides, with no silicide or aluminide among them. They were listed beforehand, but the model was then changed after runs on closely related cycles, and a few weren't calculated. In rev-vdW-DF2 it grew the metal in 13 of 15 that did (7 if every adsorbate crowds every other, and 4 in RPBE), though two of those were only a Cu precursor's own decomposition. The count stayed at 13 until more of nitrogen's steps were added, which made it 14, but that came after these results had been seen, so the gain is no test. It grew the metal in just 2 of 12 more that had been set aside as poorer tests. It grew a conducting nitride in 2 of 10 that did, and only from 450 °C. Of 28 that gave an oxide, another nitride or nothing, it wrongly grew the conductor in 11 (4 with that crowding), and nothing in 14. With O₂ or O₃ as the only co-reactant, all 12 processes of Co, Cu, Ni and W really gave oxides, but it gave the metal in 7. It was off by a mean 122 K (23% of the absolute temperature; +89 K with its sign) in 11 lowest reported temperatures of growth, most of all on the nitrides, against 79 K for guessing their median. In 11 temperatures of decomposition, many only bounds and none on Cu or Ni, it was off by 264 K (51%; +264 K), or 135 K (26%; +84 K) with graphite, against 66 K. Those figures count as 650 °C the 2 that didn't grow below that, and the 7 that didn't decompose (1 with graphite)."], "members": [{"member": "Rh(100)", "note": "With shared crowding, 473 K. As the precursor lands, a ligand already lets go of much of its hold on the metal, so its binding includes that, and its first barriers aren't those of the whole molecule. Whether a search finds such a form is partly chance, and can make similar precursors' binding differ by over 2 eV. The precursor's carbon has no sink in the model's main runs, so any that stays shuts the face, and limits the growth by assumption. A lack of deposition by the precursor alone, or a window's upper end, is therefore no sign that it's stable. In the other limit, if its carbon can also become graphite with no barrier, which may be too easy, the precursor alone first goes on depositing at 225 °C in rev-vdW-DF2. Only bare C atoms and chains become graphite, so any other fragments can jam the face, and delay that by over 100 K.", "rev-vdW-DF2": 498.0, "r²SCAN+rVV10": 523.0, "optB88-vdW": 448.0, "RPBE": 473.0}, {"member": "Rh(111)", "note": "No temperature can be given in RPBE. The precursor's carbon has no sink in the model's main runs, so any that stays shuts the face, and limits the growth by assumption. A lack of deposition by the precursor alone, or a window's upper end, is therefore no sign that it's stable. In the other limit, if its carbon can also become graphite with no barrier, which may be too easy, the precursor alone first goes on depositing at 350 °C in rev-vdW-DF2. Only bare C atoms and chains become graphite, so any other fragments can jam the face, and delay that by over 100 K.", "rev-vdW-DF2": 623.0, "r²SCAN+rVV10": 648.0, "optB88-vdW": 648.0}, {"member": "Rh(211)", "note": "With shared crowding, 473 K. In the model all sites are alike, and each fragment and top has the best place that was found, so on this face every site can act as the step's edge, and the terraces have no paths of their own. As the precursor lands, a ligand already lets go of much of its hold on the metal, so its binding includes that, and its first barriers aren't those of the whole molecule. Whether a search finds such a form is partly chance, and can make similar precursors' binding differ by over 2 eV. The precursor's carbon has no sink in the model's main runs, so any that stays shuts the face, and limits the growth by assumption. A lack of deposition by the precursor alone, or a window's upper end, is therefore no sign that it's stable. In the other limit, if its carbon can also become graphite with no barrier, which may be too easy, the precursor alone first goes on depositing at 325 °C in rev-vdW-DF2. Only bare C atoms and chains become graphite, so any other fragments can jam the face, and delay that by over 100 K.", "rev-vdW-DF2": 598.0, "r²SCAN+rVV10": 648.0, "optB88-vdW": 623.0, "RPBE": 448.0}], "agreement": {"margin": 25.0, "all methods but RPBE": {"on_each_member's_sign": {"agree": 3, "disagree": 0}, "on_each_pair's_order": {"agree": 2, "disagree": 0, "too_close_to_tell": 1}}, "all methods": {"on_each_member's_sign": {"agree": 3, "disagree": 0}, "on_each_pair's_order": {"agree": 1, "disagree": 0, "too_close_to_tell": 2}}, "r²SCAN+rVV10 against rev-vdW-DF2": {"on_each_member's_sign": {"agree": 3, "disagree": 0}, "on_each_pair's_order": {"agree": 2, "disagree": 0, "too_close_to_tell": 1}, "mean_difference": 33.3, "mean_absolute_difference_as_percent_of_the_mean_size": 5.8, "mean_absolute_difference_in_changes_between_members_as_percent_of_their_mean_size": 20.0}, "optB88-vdW against rev-vdW-DF2": {"on_each_member's_sign": {"agree": 3, "disagree": 0}, "on_each_pair's_order": {"agree": 2, "disagree": 0, "too_close_to_tell": 1}, "mean_difference": 0.0, "mean_absolute_difference_as_percent_of_the_mean_size": 5.8, "mean_absolute_difference_in_changes_between_members_as_percent_of_their_mean_size": 60.0}, "RPBE against rev-vdW-DF2": {"on_each_member's_sign": {"agree": 2, "disagree": 0}, "on_each_pair's_order": {"agree": 0, "disagree": 0, "too_close_to_tell": 1}, "mean_difference": -87.5, "mean_absolute_difference_as_percent_of_the_mean_size": 16.0, "mean_absolute_difference_in_changes_between_members_as_percent_of_their_mean_size": 125.0}}}, {"quantity": "the width of the film's window of self-limited growth up to 400 °C, in K (25 for each temperature in it)", "methods_and_checks": ["Our own mean-field simulations of thermal ALD on one face of the film, every 25 °C from 50 to 650 °C, with rate constants from plane-wave DFT: rev-vdW-DF2's structures and vibrations, and each functional's single points. Doses are 10 Pa of the precursor for 2 s and 100 Pa of each co-reactant for 10 s. optB88-vdW is close kin to rev-vdW-DF2, and RPBE has no dispersion, which can give a molecule a false barrier to landing. The model has only the film's own surface and buries free carbon only where a quantity says so, so it can miss the decomposition that ends a real window. It assumes that by-products never return, so that an uphill cycle can run, that a dose of Si or B limits itself, and that just one layer of a compound film can react in a cycle, and mixes freely. It also assumes that H and a co-reactant's own species don't crowd the precursor's, though in DFT's layers they do. Many windows rest on that, so a note gives rev-vdW-DF2's value with shared crowding where it differs. Each cycle has its own list of steps, whose choice can change a carbon-bearing precursor's growth hundreds of times, and decide whether there is any. A full layer can jam, since a step's products need their whole size in it, which can give a false lack of growth. Growth can be very sensitive to those sizes: making one residue 7% smaller cut one cycle's a hundredfold, and giving fragments that differ only in H their own sizes, in place of one, moved some onsets by over 200 K, in several functionals alike. Growth counts as the film's where it's near its composition, the precursor doesn't go on depositing with its residues, and no one foreign solid stays favoured, with over one atom a nm² of its foreign elements on the face, through all the doses (in unlimited growth, the precursor's) of the last cycle, or of most of the last ones where they swing. One usually is after some dose, so a real film may be impure. Growth doesn't count as self-limited where a longer dose of the precursor, or of a co-reactant with Al or Zn, was found to raise the deposit steeply, to several layers. All four functionals put every checked deposition from a halide, a carbonyl or RuO4 too far uphill, by about half of its enthalpy's mean size, so a lack of growth, or etching, may be false even where they agree. This model missed our pass mark against published processes (70% of each outcome right, and temperatures within 50 K, better than guessing their median and 75% in order). So did an earlier version, whose cases guided its changes. It ran at its own doses, on flat faces, and is fitted to no case, but wasn't built blind to any. Growth counted, self-limited or not, at any temperature that the paper tried, unless one foreign solid stayed favoured. The figures are rev-vdW-DF2's. Its new cases are too few for a pass. Of 6 processes that grew the metal, it grew it in 3, but all of those are just old cases with one more dose. In 6 that grew an oxide or a nitride, it grew no metal, but nothing else either. For 7 precursors, its temperatures of decomposition were a mean 219 K from the published ones (42% of the absolute temperature; +162 K with its sign), or 120 K (23%; +40 K) if their carbon can become graphite, against 85 K for guessing their median. Many of the published ones are only upper bounds, and one is disputed. On the old cases, which are no test of the changes, it grew the metal in 19 of the 24 that did (RPBE in 4, and rev-vdW-DF2 in 2 if every adsorbate crowds every other), and wrongly in 3 of the 11 that didn't. It was off by 78 K (16%; +58 K) in 18 lowest reported temperatures of growth, against 47 K for guessing, and by 267 K (50%; +255 K) in 8 of decomposition, or 126 K (24%; +37 K) with graphite, against 86 K. Temperatures outside 50 to 650 °C count as those ends, and without graphite 9 of the 15 precursors didn't decompose below 650 °C. Most of the processes that grew the metal burn the ligands of Ru, Rh or Ir, and none confirms the model's growth from a chloride, or of a silicide or an aluminide. The model also missed our pass mark on published processes for Co, Cu, Ni, Pt, W and four nitrides, with no silicide or aluminide among them. They were listed beforehand, but the model was then changed after runs on closely related cycles, and a few weren't calculated. In rev-vdW-DF2 it grew the metal in 13 of 15 that did (7 if every adsorbate crowds every other, and 4 in RPBE), though two of those were only a Cu precursor's own decomposition. The count stayed at 13 until more of nitrogen's steps were added, which made it 14, but that came after these results had been seen, so the gain is no test. It grew the metal in just 2 of 12 more that had been set aside as poorer tests. It grew a conducting nitride in 2 of 10 that did, and only from 450 °C. Of 28 that gave an oxide, another nitride or nothing, it wrongly grew the conductor in 11 (4 with that crowding), and nothing in 14. With O₂ or O₃ as the only co-reactant, all 12 processes of Co, Cu, Ni and W really gave oxides, but it gave the metal in 7. It was off by a mean 122 K (23% of the absolute temperature; +89 K with its sign) in 11 lowest reported temperatures of growth, most of all on the nitrides, against 79 K for guessing their median. In 11 temperatures of decomposition, many only bounds and none on Cu or Ni, it was off by 264 K (51%; +264 K), or 135 K (26%; +84 K) with graphite, against 66 K. Those figures count as 650 °C the 2 that didn't grow below that, and the 7 that didn't decompose (1 with graphite)."], "members": [{"member": "Rh(100)", "note": "As the precursor lands, a ligand already lets go of much of its hold on the metal, so its binding includes that, and its first barriers aren't those of the whole molecule. Whether a search finds such a form is partly chance, and can make similar precursors' binding differ by over 2 eV. The precursor's carbon has no sink in the model's main runs, so any that stays shuts the face, and limits the growth by assumption. A lack of deposition by the precursor alone, or a window's upper end, is therefore no sign that it's stable. In the other limit, if its carbon can also become graphite with no barrier, which may be too easy, the precursor alone first goes on depositing at 225 °C in rev-vdW-DF2. Only bare C atoms and chains become graphite, so any other fragments can jam the face, and delay that by over 100 K.", "rev-vdW-DF2": 0.0, "r²SCAN+rVV10": 0.0, "optB88-vdW": 0.0, "RPBE": 0.0}, {"member": "Rh(111)", "note": "With shared crowding, 0 K. The precursor's own deposition leaves 25 K of rev-vdW-DF2's window if its carbon can also become graphite with no barrier. At 375 °C rev-vdW-DF2 favours solid C after Rh(C2H4)2Cp, by 0.81 eV an atom. The model keeps such atoms on top, for another dose to remove, so a real film may be less pure, or that solid. The precursor's carbon has no sink in the model's main runs, so any that stays shuts the face, and limits the growth by assumption. A lack of deposition by the precursor alone, or a window's upper end, is therefore no sign that it's stable. In the other limit, if its carbon can also become graphite with no barrier, which may be too easy, the precursor alone first goes on depositing at 350 °C in rev-vdW-DF2. Only bare C atoms and chains become graphite, so any other fragments can jam the face, and delay that by over 100 K. At 350 °C in optB88-vdW the cycles don't settle, but swing, and their mean is given. Such swings need the model's uniform layer, and may not be real.", "rev-vdW-DF2": 75.0, "r²SCAN+rVV10": 50.0, "optB88-vdW": 50.0, "RPBE": 0.0}, {"member": "Rh(211)", "note": "With shared crowding, 25 K. The precursor's own deposition leaves 0 K of rev-vdW-DF2's window if its carbon can also become graphite with no barrier. At 375 °C rev-vdW-DF2 favours solid C after Rh(C2H4)2Cp, by 0.98 eV an atom. The model keeps such atoms on top, for another dose to remove, so a real film may be less pure, or that solid. In the model all sites are alike, and each fragment and top has the best place that was found, so on this face every site can act as the step's edge, and the terraces have no paths of their own. As the precursor lands, a ligand already lets go of much of its hold on the metal, so its binding includes that, and its first barriers aren't those of the whole molecule. Whether a search finds such a form is partly chance, and can make similar precursors' binding differ by over 2 eV. The precursor's carbon has no sink in the model's main runs, so any that stays shuts the face, and limits the growth by assumption. A lack of deposition by the precursor alone, or a window's upper end, is therefore no sign that it's stable. In the other limit, if its carbon can also become graphite with no barrier, which may be too easy, the precursor alone first goes on depositing at 325 °C in rev-vdW-DF2. Only bare C atoms and chains become graphite, so any other fragments can jam the face, and delay that by over 100 K.", "rev-vdW-DF2": 75.0, "r²SCAN+rVV10": 100.0, "optB88-vdW": 100.0, "RPBE": 175.0}], "agreement": {"margin": 25.0, "all methods but RPBE": {"on_each_member's_sign": {"agree": 2, "disagree": 0, "too_close_to_tell": 1}, "on_each_pair's_order": {"agree": 2, "disagree": 0, "too_close_to_tell": 1}}, "all methods": {"on_each_member's_sign": {"agree": 1, "disagree": 0, "too_close_to_tell": 2}, "on_each_pair's_order": {"agree": 1, "disagree": 0, "too_close_to_tell": 2}}, "r²SCAN+rVV10 against rev-vdW-DF2": {"on_each_member's_sign": {"agree": 2, "disagree": 0, "too_close_to_tell": 1}, "on_each_pair's_order": {"agree": 2, "disagree": 0, "too_close_to_tell": 1}, "mean_difference": 0.0, "mean_absolute_difference_as_percent_of_the_mean_size": 33.3, "mean_absolute_difference_in_changes_between_members_as_percent_of_their_mean_size": 66.7}, "optB88-vdW against rev-vdW-DF2": {"on_each_member's_sign": {"agree": 2, "disagree": 0, "too_close_to_tell": 1}, "on_each_pair's_order": {"agree": 2, "disagree": 0, "too_close_to_tell": 1}, "mean_difference": 0.0, "mean_absolute_difference_as_percent_of_the_mean_size": 33.3, "mean_absolute_difference_in_changes_between_members_as_percent_of_their_mean_size": 66.7}, "RPBE against rev-vdW-DF2": {"on_each_member's_sign": {"agree": 1, "disagree": 0, "too_close_to_tell": 2}, "on_each_pair's_order": {"agree": 1, "disagree": 0, "too_close_to_tell": 2}, "mean_difference": 8.33, "mean_absolute_difference_as_percent_of_the_mean_size": 116.7, "mean_absolute_difference_in_changes_between_members_as_percent_of_their_mean_size": 233.3}}}]}